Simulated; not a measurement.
{"material": "P4₂/nmc ZrO₂(001) on P-1 HfZrO₄(001) [baddeleyite (001)]", "family": "junctions of semiconductors and insulators", "design": {"substrate": "HfZrO4", "film": "ZrO2 P4_2/nmc", "fit": 1}, "method": "One abrupt interface between two stoichiometric slabs in vacuum, at 0 K, with the film strained to the substrate. Indices are on the axes of each space group's standard setting. Each crystal was relaxed beforehand in r²SCAN+rVV10 in VASP. The learned potential PET-MAD ranked its faces and endings, and with D3 chose the arrangement, and but for magnetic metals and some other magnets set the film's thinning and inner displacements and each slab's far face, which DFT holds as they are. r²SCAN+rVV10 in our DFT code (PAW, 480 eV, dipole correction) relaxed up to 6 Å on each side of the interface, and the same atoms of each slab alone, for up to three pairs of endings. The values are those of the pair with the highest work of separation less the cost of its two cuts, which is the potential's less what the bare slabs gain in DFT. Band edges are those of the unstrained bulk crystals in HSE06, plus any spin–orbit shift from r²SCAN in VASP, lined up by the atoms' potentials in each slab's middle, and followed to the interface along any field there.", "check_against_measurements": {"summary": "The valence offsets were compared with published measurements on 103 pairs, whatever face was measured, and the conduction offsets on 40, many of them derived from measured gaps. They were 0.91 and 0.93 eV off (root mean square). Half of the valence offsets were within 0.38 eV, but 19 missed by over 1 eV, and the worst by 3.9 eV. Sorted afterwards, those with a face that is said to be made neutral by a partly filled plane, or with a warning of a field, did no better than predicting no change, and those with a gap of over 6 eV were about 1.2 eV off. The work and the dipole are unchecked. About a fifth of the library was added after this comparison: most of its magnets, ordered alloys and semimetals, every crystal of over 24 atoms, and those with Pr, Nd or a noble gas.", "properties": {"valence offset": {"bar": "missed, with a mean error in a change of 0.92 eV, against a bar of 0.35 and 1.76 for predicting no change", "least_change_taken_as_resolved": "0.95 eV"}, "conduction offset": {"bar": "missed, with a mean error in a change of 0.70 eV, against a bar of 0.35 and 1.42 for predicting no change", "least_change_taken_as_resolved": "0.95 eV"}}}, "warnings": ["HfZrO₄ is a small ordered cell, which stands for a crystal whose mixed atoms are usually disordered. Its gap and band edges may differ from a random one's by a few tenths of an eV.", "Nothing tests how far the two crystals would react in time, or whether this interface could be grown. Other faces, endings or oxygen contents can give very different values."], "caution": "Some of these results are doubtful; see the notes after them.", "substrate": {"formula": "HfZrO4", "space_group": "P-1", "lattice_lengths_A": [5.118, 5.194, 5.295], "face": "(001)", "cells_in_the_ending": 1, "outer_planes_before_relaxing": "O, HfO at 0.8 Å, ZrO at 1.5 Å, O₂ at 2.5 Å (the cut goes through a plane of O₂, and leaves it partly filled, with O)", "on_the_relaxed_bare_face": "each element's outermost atom lies at a depth of 0.0 Å for O, 0.9 Å for Hf and 1.1 Å for Zr", "hse06_gap_eV": 5.37, "r2scan_rvv10_gap_without_spin_orbit_coupling_eV": 4.29, "spin_orbit_coupling_included": true, "bare_ionisation_energy_eV": 8.36, "bare_electron_affinity_eV": 2.99}, "film": {"formula": "ZrO2", "space_group": "P4_2/nmc", "lattice_lengths_A": [3.596, 3.596, 5.201], "face": "(001)", "cells_in_the_ending": 1, "outer_planes_before_relaxing": "O, Zr at 1.0 Å, O at 2.1 Å, O at 2.6 Å", "on_the_relaxed_bare_face": "each element's outermost atom lies at a depth of 0.0 Å for O and 0.9 Å for Zr", "note": "The lattice lengths are the unstrained crystal's, and the bare levels the strained film's.", "hse06_gap_eV": 5.69, "r2scan_rvv10_gap_without_spin_orbit_coupling_eV": 4.58, "spin_orbit_coupling_included": true, "bare_ionisation_energy_eV": 8.84, "bare_electron_affinity_eV": 3.15}, "fit": "2 cells of ZrO₂(001) on 1 of HfZrO₄(001), with [1-10] along [100], in 26.6 Å² and 90 atoms; the film is strained by +2.1% and +0.6% in the plane and −0.3% along its normal", "values": {"valence_offset_eV": -0.59, "conduction_offset_eV": -0.27, "work_of_separation_J_per_m2": 3.51, "shortest_distance_across_A": 2.13, "interface_dipole_eV": -0.11, "alignment": "staggered (type II), with the lower conduction edge in ZrO₂ and the higher valence edge in HfZrO₄"}, "standard_errors": {}, "definitions": {"valence_offset_eV": "The film's valence edge less the substrate's.", "conduction_offset_eV": "The film's conduction edge less the substrate's.", "work_of_separation_J_per_m2": "The energy to part the interface into two relaxed slabs, with the film still strained.", "shortest_distance_across_A": "The shortest distance between an atom of the substrate and one of the film.", "interface_dipole_eV": "How far joining raises the film's levels against the substrate's, from where a common vacuum level puts them."}, "search": ["the learned potential PET-MAD, with D3's dispersion, relaxed 32 placings of 2 pairs of endings, and has a work of separation of 3.49 J/m² for this one", "HfZrO₄ ends, before relaxing and in one cell of its face, in O, HfO at 0.8 Å, ZrO at 1.5 Å, O₂ at 2.5 Å (the cut goes through a plane of O₂, and leaves it partly filled, with O)", "ZrO₂ ends, before relaxing and in one cell of its face, in O, Zr at 1.0 Å, O at 2.1 Å, O at 2.6 Å", "HfZrO₄'s indices are on its ordered cell's axes, and its (001) is the (001) face of its parent baddeleyite"], "other_endings": ["in the same DFT with HfZrO₄ ending in O, ZrO at 0.8 Å, HfO at 1.6 Å, O₂ at 2.5 Å (the cut goes through a plane of O₂, and leaves it partly filled, with O), which ranks 1.23 J/m² behind: valence offset −0.62 eV, conduction offset −0.30 eV, dipole −0.08 eV and work of separation 2.22 J/m², with a bare ionisation energy of 8.30 eV for HfZrO₄ and O–Zr nearest across (its joined cell's furthest atom, of O, moved 1.08 Å)"], "bonding": "shortest distance across 2.13 Å (O–Hf, the film's atom first); contacts within 1.17 times their covalent radii and 0.7 Å of both atoms' shortest: O–Hf 7.5 per nm² at 2.13–2.26 Å, Zr–O 11.3 per nm² at 2.17–2.31 Å, O–Zr 3.8 per nm² at 2.30 Å", "structure": {"cell_A": [[5.118, 0.0, 0.0], [0.012, 5.194, 0.0], [0.0, 0.0, 51.84]], "symbols": "O O Hf Zr O O O O Zr Hf O O O O Hf Zr O O O O Zr Hf O O O O Hf Zr O O O O Zr Hf O O O O Hf Zr O O O O Zr Hf O O O Zr O O Zr O O Zr O O Zr O O Zr O O Zr O O Zr O O Zr O O Zr O O Zr O O Zr O O Zr O O Zr O O Zr O", "substrate_atoms": 48, "positions_from_the_learned_potential_A": [[3.24, 4.13, 6.58], [0.47, 1.61, 6.9], [2.01, 2.87, 7.51], [4.38, 0.22, 7.71], [0.77, 4.18, 8.25], [2.8, 1.34, 8.64], [3.16, 3.84, 9.17], [5.11, 0.97, 9.68], [1.68, 5.0, 10.08], [3.93, 2.41, 10.46], [0.48, 3.55, 10.82], [2.36, 1.33, 11.41], [2.82, 3.97, 11.73], [4.67, 1.77, 12.4], [1.28, 2.84, 12.68], [3.49, 0.25, 13.1], [0.11, 4.36, 13.38], [1.91, 1.38, 14.09], [2.42, 3.87, 14.31], [4.22, 0.89, 15.02], [0.84, 5.0, 15.29], [3.05, 2.41, 15.72], [4.78, 3.48, 16.0], [1.48, 1.3, 16.7], [1.98, 3.94, 16.92], [3.81, 1.76, 17.62], [0.41, 2.83, 17.9], [2.62, 0.24, 18.33], [4.36, 4.34, 18.6], [1.04, 1.37, 19.31], [1.56, 3.86, 19.53], [3.35, 0.88, 20.24], [5.09, 4.99, 20.52], [2.19, 2.4, 20.95], [3.91, 3.47, 21.22], [0.63, 1.28, 21.92], [1.11, 3.93, 22.16], [2.96, 1.72, 22.81], [4.67, 2.82, 23.13], [1.76, 0.24, 23.56], [3.47, 4.28, 23.88], [0.2, 1.36, 24.53], [0.67, 3.87, 24.8], [2.55, 0.96, 25.4], [4.22, 4.97, 25.78], [1.32, 2.37, 26.19], [2.97, 3.58, 26.58], [4.91, 1.26, 27.14], [1.76, 3.87, 45.26], [3.04, 2.57, 44.33], [4.32, 3.87, 43.42], [1.76, 3.87, 42.66], [3.03, 5.18, 41.71], [4.32, 3.9, 40.72], [1.77, 3.91, 40.09], [3.03, 2.6, 39.1], [4.31, 3.89, 38.08], [1.76, 3.89, 37.53], [3.04, 5.19, 36.51], [4.32, 3.9, 35.49], [1.76, 3.9, 34.94], [3.03, 2.6, 33.92], [4.48, 3.76, 32.83], [1.98, 3.8, 32.19], [3.33, 4.95, 31.15], [4.89, 3.9, 30.15], [2.49, 4.1, 29.35], [3.78, 2.8, 28.44], [0.23, 3.88, 27.46], [4.31, 1.28, 45.26], [0.48, 5.17, 44.33], [1.76, 1.27, 43.42], [4.31, 1.28, 42.66], [0.46, 2.59, 41.71], [1.76, 1.3, 40.72], [4.32, 1.31, 40.09], [0.48, 5.19, 39.1], [1.75, 1.3, 38.08], [4.31, 1.3, 37.53], [0.47, 2.6, 36.51], [1.75, 1.3, 35.49], [4.31, 1.3, 34.94], [0.48, 5.19, 33.92], [1.64, 1.39, 33.03], [4.28, 1.16, 32.36], [0.56, 2.38, 31.44], [1.86, 1.09, 30.53], [4.54, 1.34, 29.76], [0.92, 0.22, 28.81], [2.18, 1.58, 27.96]], "relaxed_positions_A": [[3.24, 4.13, 6.58], [0.47, 1.61, 6.9], [2.01, 2.87, 7.51], [4.38, 0.22, 7.71], [0.77, 4.18, 8.25], [2.8, 1.34, 8.64], [3.16, 3.84, 9.17], [5.11, 0.97, 9.68], [1.68, 5.0, 10.08], [3.93, 2.41, 10.46], [0.48, 3.55, 10.82], [2.36, 1.33, 11.41], [2.82, 3.97, 11.73], [4.67, 1.77, 12.4], [1.28, 2.84, 12.68], [3.49, 0.25, 13.1], [0.11, 4.36, 13.38], [1.91, 1.38, 14.09], [2.42, 3.87, 14.31], [4.22, 0.89, 15.02], [0.84, 5.0, 15.29], [3.05, 2.41, 15.72], [4.78, 3.48, 16.0], [1.48, 1.3, 16.7], [1.98, 3.94, 16.92], [3.81, 1.76, 17.62], [0.41, 2.83, 17.9], [2.62, 0.24, 18.33], [4.36, 4.34, 18.6], [1.04, 1.37, 19.31], [1.56, 3.86, 19.53], [3.35, 0.88, 20.24], [5.09, 4.99, 20.52], [2.19, 2.4, 20.95], [3.91, 3.47, 21.22], [0.62, 1.28, 21.93], [1.11, 3.93, 22.16], [2.96, 1.72, 22.82], [4.66, 2.82, 23.13], [1.76, 0.24, 23.56], [3.47, 4.29, 23.88], [0.19, 1.36, 24.54], [0.68, 3.87, 24.8], [2.55, 0.96, 25.4], [4.22, 4.98, 25.78], [1.32, 2.37, 26.18], [2.97, 3.58, 26.58], [4.91, 1.26, 27.15], [1.77, 3.88, 45.25], [3.04, 2.58, 44.32], [4.33, 3.87, 43.42], [1.76, 3.88, 42.65], [3.03, 5.19, 41.7], [4.33, 3.91, 40.72], [1.77, 3.91, 40.08], [3.03, 2.6, 39.09], [4.32, 3.9, 38.07], [1.76, 3.9, 37.53], [3.04, 5.2, 36.5], [4.32, 3.91, 35.48], [1.76, 3.91, 34.93], [3.03, 2.6, 33.91], [4.49, 3.76, 32.83], [1.99, 3.81, 32.19], [3.33, 4.97, 31.14], [4.9, 3.92, 30.15], [2.48, 4.1, 29.35], [3.77, 2.8, 28.44], [0.23, 3.89, 27.46], [4.32, 1.28, 45.25], [0.49, 5.17, 44.32], [1.76, 1.28, 43.42], [4.32, 1.28, 42.65], [0.46, 2.59, 41.7], [1.76, 1.31, 40.72], [4.32, 1.32, 40.08], [0.48, 5.2, 39.09], [1.75, 1.3, 38.07], [4.31, 1.3, 37.53], [0.47, 2.6, 36.5], [1.76, 1.31, 35.48], [4.32, 1.31, 34.93], [0.48, 5.2, 33.91], [1.65, 1.39, 33.02], [4.29, 1.16, 32.36], [0.57, 2.39, 31.43], [1.86, 1.1, 30.52], [4.54, 1.35, 29.77], [0.92, 0.22, 28.81], [2.18, 1.57, 27.96]], "largest_force_eV_per_A": 0.063}, "notes_on_the_results": {"warnings": ["HfZrO₄'s bare levels, and so the dipole, are those of its partly filled plane, and may be far from a real surface's. So may the line-up, where the crystals hardly bond."]}, "run_times": ["structure search with the learned potential PET-MAD and D3 (90 atoms): 248 s on 16 vCPUs (Intel Xeon).", "r²SCAN+rVV10 potentials and edges of a bulk crystal in our DFT code, 2 runs (6 to 12 atoms): 4 to 6 s each on 16 vCPUs (AMD EPYC).", "HSE06 band edges of a bulk crystal in our DFT code, 2 runs (6 to 12 atoms): 6 to 9 s each on 16 vCPUs (AMD EPYC).", "r²SCAN+rVV10 relaxation of a slab in our DFT code, 5 runs (42 to 90 atoms): 27 to 284 s each on 16 vCPUs (AMD EPYC).", "r²SCAN+rVV10 single point of a slab in our DFT code, 5 runs (42 to 90 atoms): 12 to 94 s each on 16 vCPUs (AMD EPYC)."]}